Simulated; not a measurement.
{"reaction": "HfI4 + Si(NH2)4 → Hf(NHSi(NH2)3)I3 + HI", "site": "Si(NH2)4 stands for an amino group. The surface is silicon nitride.", "what": "Exchange. It breaks Hf–I and H–N, and makes Hf–N and H–I.", "about": "In area-selective deposition, unwanted growth often starts at a few sites or flaws of the surface that should stay bare. This is one first reaction at such a site, of a precursor, a fragment of one, an inhibitor, a co-reactant or a by-product. The second reactant is a small molecule that stands for one site of a surface, and its other groups only cap the bonds that would go on into the solid. It's free in the gas, so it lacks the solid's stiffness, crowding and neighbouring sites, and a cap that bends round and binds can set a value or a trend. Each molecule is taken as a monomer, though some dimerise, as many of Al's do. The entropies and rates are those of two free molecules, so they don't give a chance of sticking to a surface. The reaction was listed by rule, so the same pair may react faster in another way, and its molecules may never have been made. A complex may be held by a cap, and needn't be the lowest. Formulas show which atoms were joined at the start, and no multiple bonds.", "method": {"program": "PySCF 2.15.1, in Gaussian basis sets with density fitting. Elements beyond Kr have scalar-relativistic core potentials, and lighter ones no relativity.", "search": "The learned potential OrbMol-v2 searched each molecule's shapes, conformers and spins. It sought the path from random guesses with the bonds half made, and by drawing the free molecules together, and followed each saddle down on both sides. Isomers of one complex are taken to interconvert freely.", "structures": "The lowest few forms of each molecule and the lowest path's saddles were relaxed in ωB97X-D3(BJ), in def2-TZVP with def2-SVP on C and H. So were that path's intermediates, and the reactants' complex and the deepest one where the potential binds them by over 34 kJ/mol, in one whole spin. That functional also gave the harmonic vibrations (by finite differences), the dipoles, the Mayer bond orders and the Hirshfeld charges, whose free atoms are spherical, spin-restricted Hartree–Fock ones.", "energies": "Single points on those structures in def2-TZVPD, with no counterpoise correction. ωB97M-V is the main method, and each molecule has the spin that is lowest in it. Open shells are unrestricted, and so is a singlet saddle, pair's complex or molecule with a partly filled d shell, where ωB97X-D3(BJ) finds that lower. Those states were tested for stability only in that functional, from which the others start. The d⁰ molecules of Cr, Ru and Os were tested too, unless a doubt says otherwise, but are taken as open shells only where all four functionals prefer that by 8 kJ/mol or more, since exact exchange favours it. Other singlet molecules are restricted and untested. r²SCAN has no exact exchange, and usually puts barriers too low. Spin–orbit coupling is left out, but for the levels of free O, OH and halogen atoms, which are from separate first-order PBE0 runs in our DFT code.", "thermal_terms": "Ideal gases at 1 bar, of rigid rotors with unscaled harmonic vibrations, each in one conformer. The entropy of modes under about 100 cm⁻¹ is damped by Grimme's formula. All the methods share these terms.", "rates": "Transition-state theory from the free reactants over each saddle, with Eckart's tunnelling. That is in series with their meeting, as hard spheres 5 Å across, and with the products' parting, by detailed balance with such a meeting (or for a single product, with its falling apart at kT/h). They're forward rates, in the limit of high pressure, with any complex in a steady state. An error of 10 kJ/mol changes one eightfold at 300 °C. The shared entropies' error can be tenfold too, and isn't in the spread."}, "known_errors": ["Against measurements on small molecules, ωB97M-V missed three of our five marks. Its reaction enthalpies are off by 7 kJ/mol on average (8%) in 27 cases with no transition metal, which passed, and by 20 (24%) in 14 with one, which missed. Its 16 rates of abstraction are off threefold on average, which passed. Its 12 other rates are off twentyfold, and their changes between like cases by 106%, which missed. The worst are its only two of transition metals: Ti(NMe2)4 with NH3 is ten million times too slow, for no known reason, and Fe(CO)4 with H2, which changes spin, 20,000 times too fast. Its 20 activation energies are off by 7 kJ/mol (42%), which missed. In that order CCSD(T), which lacks that Ti case, is off by 6%, 16%, elevenfold, eightfold and 21%. Four more cases have no calculated rate. Nearly all the rates are of silanes and germanes, and none is of Mo, W, Ru, Rh or Ir, nor of an exchange between centres, a silylation, an addition to an oxo or a transfer of O.", "In 47 random cases with a rate, most of them small, a separate search from other random starts gave one over ten times higher in 1 (2%), by 300,000 times, and over ten times lower in 2.", "DFT refines only the potential's lowest saddle for a stage, unless that fails. ", "No site's model was checked against a measurement on a surface. So a small difference between two sites may be chance."], "molecules": {"HfI4": {"spin": "singlet", "reacting_bonds": ["Hf–I 2.64 Å, order 1.26"], "charges_e": ["Hf +0.39"], "dipole_D": 0.0, "symmetry_number": 12}, "Si(NH2)4": {"spin": "singlet", "reacting_bonds": ["H–N 1.01 Å, order 0.95"], "dipole_D": 0.01, "symmetry_number": 4}, "Hf(NHSi(NH2)3)I3": {"spin": "singlet", "reacting_bonds": ["Hf–N 2.03 Å, order 1.12"], "charges_e": ["Hf +0.49"], "dipole_D": 6.85, "symmetry_number": 1}, "HI": {"spin": "singlet", "reacting_bonds": ["H–I 1.61 Å, order 0.99"], "dipole_D": 0.51, "symmetry_number": 1}}, "reaction_enthalpy_at_298_K_kJ_mol": {"ωB97M-V": -32.4, "PW6B95-D3(BJ)": -20.7, "PBE0-D3(BJ)": -20.6, "r²SCAN-D4": -16.6, "range": "15.8 kJ/mol, 70% of their mean size", "signs": "agree"}, "of_which_zero_point_kJ_mol": -10.2, "reaction_entropy_at_298_K_J_mol_K": -9.1, "ωB97M-V_reaction_free_energy_at_1_bar_kJ_mol": {"100 °C": -28.7, "200 °C": -27.3, "300 °C": -26.0, "400 °C": -24.7}, "paths": [{"whole_spin": "singlet", "tries": 224, "path": "The lowest found. A lower one may exist.", "stages": [{"saddle_between": "the reactants' complex and the products' complex, by descents in DFT", "imaginary_mode_cm-1": "394i", "enthalpy_over_the_free_reactants_at_298_K_kJ_mol": {"ωB97M-V": -21.3, "PW6B95-D3(BJ)": -20.0, "PBE0-D3(BJ)": -18.3, "r²SCAN-D4": -7.5, "range": "13.8 kJ/mol, 82% of their mean size", "signs": "agree"}, "of_which_zero_point_kJ_mol": -9.1, "entropy_at_298_K_J_mol_K": -166.3, "parting": ["Hf–I 3.21 Å, order 0.38", "H–N 1.95 Å, order 0.05"], "forming": ["Hf–N 2.11 Å, order 0.89", "H–I 1.64 Å, order 0.86"], "other_bonds_between_the_two": ["Hf–N 2.34 Å, order 0.52"], "charge_on_the_first_reactants_atoms_e": -0.1, "structure_Å": "Hf 0.00 0.00 0.00; I -1.89 1.72 0.86; I 1.19 2.47 -1.68; I -0.53 -2.24 1.39; I -0.86 -0.79 -2.48; N 3.26 -1.56 1.82; H 3.94 -1.48 2.55; H 2.54 -2.23 2.05; Si 2.87 -0.20 0.87; N 2.09 -0.84 -0.62; H 2.41 -0.42 -1.49; H 2.09 -1.84 -0.75; N 1.53 0.79 1.21; H 1.39 1.27 2.09; H 1.66 2.22 -0.12; N 4.31 0.67 0.63; H 5.20 0.24 0.49; H 4.31 1.66 0.43"}], "lowest_complexes_found": [{"what": "the reactants' complex", "enthalpy_over_the_free_reactants_at_298_K_kJ_mol": {"ωB97M-V": -168.8, "PW6B95-D3(BJ)": -166.1, "PBE0-D3(BJ)": -162.6, "r²SCAN-D4": -144.0, "range": "24.8 kJ/mol, 15% of their mean size", "signs": "agree"}, "entropy_at_298_K_J_mol_K": -179.4, "parting": ["Hf–I 2.78 Å, order 0.99", "H–N 1.01 Å, order 0.91"], "forming": ["Hf–N 2.36 Å, order 0.46", "H–I 3.04 Å, order 0.00"], "other_bonds_between_the_two": ["Hf–N 2.36 Å, order 0.46"], "charge_on_the_first_reactants_atoms_e": -0.38}]}], "rates": {"°C": [100, 200, 300, 400], "log10_rate_constant_cm3_per_molecule_and_s": {"ωB97M-V": [-12.3, -12.8, -13.2, -13.4], "PW6B95-D3(BJ)": [-12.4, -13.0, -13.3, -13.5], "PBE0-D3(BJ)": [-12.7, -13.2, -13.5, -13.6], "r²SCAN-D4": [-14.2, -14.4, -14.4, -14.5], "range": [1.9, 1.6, 1.2, 1.1]}, "ωB97M-V_log10_chance_per_collision": [-2.6, -3.3, -3.7, -3.9], "ωB97M-V_limited_at_300_°C_by": "a saddle", "ωB97M-V_tunnelling_factor_at_the_highest_saddle": [1.0, 1.0, 1.0, 1.0]}, "doubts": ["Some of these results are doubtful; see the notes after them."], "notes_on_the_results": {"doubts": ["The pair has a bound form at -169 kJ/mol in ωB97M-V, far under both the free reactants and the products. Unless only a cap holds that, the molecule may stay on the site instead, or react in another way.", "In the product the new group has bent back and binds the metal again (Hf–N 2.37 Å, order 0.43), which lowers its enthalpy and entropy. A surface may not allow that, unless it's by a neighbouring group of the site itself.", "The highest saddle is also held by another of the model's groups (Hf–N 2.34 Å, order 0.52). Unless that is a neighbouring group of the site itself, a surface may not offer it, so the saddle may lie too low.", "Its highest saddle lies below the free reactants in electronic energy, where transition-state theory overstates the rate. No barrier was sought on the way into the complex before it.", "At 100 °C and 1 bar a complex's free energy in ωB97M-V is 72 kJ/mol under both the free reactants' and the products'. So once collisions have cooled it the pair can be held there, and the products may come far more slowly than this rate, which counts only free reactants."]}, "run_times": ["search over shapes, conformers and spins, with the learned potential OrbMol-v2, 4 runs (2 to 16 atoms): 7 to 95 s each on 4 vCPUs (AMD EPYC, Intel Xeon).", "ωB97X-D3(BJ) relaxations and vibrations, and single points in four functionals, in PySCF, 2 runs (5 to 13 atoms): 249 to 308 s each on 8 vCPUs (AMD EPYC).", "ωB97X-D3(BJ) relaxations and vibrations, and single points in four functionals, in PySCF (16 atoms): 2,026 s on 16 vCPUs (Intel Xeon).", "ωB97X-D3(BJ) relaxations and vibrations, and single points in four functionals, in PySCF (2 atoms): 11 s on 4 vCPUs (AMD EPYC).", "search for a reaction's path, with the learned potential OrbMol-v2, 2 runs (18 atoms): 461 to 568 s each on 16 vCPUs (AMD EPYC).", "ωB97X-D3(BJ) saddle search and vibrations, and single points in four functionals, in PySCF (18 atoms): 6,318 s on 32 vCPUs (AMD EPYC).", "ωB97X-D3(BJ) relaxation of a complex, its vibrations, and single points in four functionals, in PySCF (18 atoms): 2,921 s on 32 vCPUs (Intel Xeon)."]}